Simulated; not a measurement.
{"formula": "Ba7Sr5W4N16", "space_group": "P2_1", "property": "Bader charges", "method": {"name": "r²SCAN, with Bader's analysis of the density", "program": "our DFT code", "known_error": "In our tests on over 100 crystals, our DFT code's and VASP's mean charges of an element differed by 0.01 e in the median, and by about 0.3 e at most, in perchlorates, where our DFT code's match a calculation with all the electrons."}, "notes": ["A Bader charge is not an oxidation state: in a salt it's usually smaller, and in an alloy it also counts how the atoms share the space.", "Our own script averages the atoms' charges, and gives any maximum of the density on a bond between two like atoms of a non-metal or metalloid to those atoms.", "The values leave out spin–orbit coupling.", "The remaining notes are on the crystal's structure and ground state.", "The gap in r²SCAN is typically 20 to 30% too narrow, by our tests."], "structure": {"cell": {"a": 10.042, "b": 10.64, "c": 12.041, "beta": 90.08}, "sites": [["Ba", "2a", 0.0512, 0, 0.3788], ["Ba", "2a", 0.0548, 0.5012, 0.1168], ["Ba", "2a", 0.1226, 0.8024, 0.6438], ["Ba", "2a", 0.3744, 0.7421, 0.3523], ["Ba", "2a", 0.3775, 0.2435, 0.1469], ["Ba", "2a", 0.4382, 0.0446, 0.8839], ["Ba", "2a", 0.4436, 0.5432, 0.6164], ["Sr", "2a", 0.1275, 0.3063, 0.8625], ["Sr", "2a", 0.2167, 0.3944, 0.3947], ["Sr", "2a", 0.2163, 0.8961, 0.1047], ["Sr", "2a", 0.2831, 0.6484, 0.897], ["Sr", "2a", 0.2839, 0.149, 0.6054], ["W", "2a", 0.0426, 0.6759, 0.3811], ["W", "2a", 0.0472, 0.1745, 0.112], ["W", "2a", 0.4497, 0.3679, 0.8842], ["W", "2a", 0.4531, 0.8677, 0.6158], ["N", "2a", 0.0501, 0.5409, 0.8268], ["N", "2a", 0.0564, 0.0471, 0.6845], ["N", "2a", 0.0679, 0.7782, 0.9695], ["N", "2a", 0.0717, 0.2781, 0.5355], ["N", "2a", 0.1211, 0.7777, 0.2727], ["N", "2a", 0.1253, 0.273, 0.223], ["N", "2a", 0.174, 0.6126, 0.4772], ["N", "2a", 0.1785, 0.1152, 0.0145], ["N", "2a", 0.3218, 0.4316, 0.9824], ["N", "2a", 0.3245, 0.9313, 0.5181], ["N", "2a", 0.364, 0.2672, 0.7789], ["N", "2a", 0.3713, 0.7649, 0.7219], ["N", "2a", 0.4302, 0.2661, 0.4658], ["N", "2a", 0.4326, 0.765, 0.0357], ["N", "2a", 0.4482, 0.4955, 0.316], ["N", "2a", 0.4506, 0.9955, 0.1832]], "relaxed_in": "r²SCAN", "starting_structure": "a guess, made by putting other elements into another crystal's structure, and relaxing or resizing it with learned potentials"}, "values": {"mean_charges_e": {"Ba": 1.43, "Sr": 1.5, "W": 2.26, "N": -1.66}, "mean_basin_volumes_Å3": {"Ba": 26.7, "Sr": 18.4, "W": 12.4, "N": 19.7}}, "ground_state": {"method": "r²SCAN", "program": "our DFT code", "energy_above_hull_meV_per_atom": 0, "magnetic_order": "none"}, "run_times": {"this_property": ["Our DFT code, r²SCAN single point with Bader charges (64 atoms, 36 k-points): 2.0 min on 16 vCPUs (Intel Xeon)."]}}